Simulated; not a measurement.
{"series": "Wet etching by water, helped by HF, with 3 further water molecules: Si(OH)₃ bound to N", "what_changes": "the group that leaves", "about": "These values are gathered from the members' own records, and the series may have further members that aren't given here. A pair of members is compared in the methods that have both. The methods disagree on it if two put it in opposite orders, each by more than any stated margin, and it's otherwise too close to tell if one is within that margin. Signs are counted likewise. A percentage is null where the mean size is within the margin. Agreement between methods doesn't show that they're right.", "quantities": [{"quantity": "the free-energy barrier at 25 °C, in kJ/mol, as the largest rise from the separate reactants, their complex or an intermediate", "methods_and_checks": ["Each cluster is a free molecule, whose name gives the bond that breaks after a dash, or as atoms 1 and 2 of its SMILES, and one step's rate isn't a film's etch rate. The functionals' values are def2-TZVPD single points by PySCF 2.15.1, in SMD water unless another continuum is named, on B3LYP-D4's structures, which a learned potential proposed, and with B3LYP-D4's vibrations. Any CCSD(T) is Psi4 1.11's DLPNO, with MP2's correction to the basis limit and ωB97M-V's solvation. The separate reactants are the cluster alone, and the etchant with its waters, each at 1 mol/L but for water, which is pure. Every method's barrier is along the path whose top is the lowest found by ωB97M-V, though it may start from a minimum beside that path, and every method's highest free energy is on that same path, which needn't be the lowest by the other methods. These calculations missed their check against measurements. ωB97M-V's barriers are 13 kJ/mol (17%) off on average for molecules in water, and order 49 of 53 clearly different pairs rightly, but its differences are about as far off as the measured ones are large. Against films' etch rates it's 27 kJ/mol (30%) off for Si, Ge and their compounds, and 44 (54%) too low for metals' oxides. It orders only 24 of 35 clear pairs of films rightly, and wrongly makes nitride faster than silica in dilute HF, and Ge slower than Si in H₂O₂.", "Water's own path also runs in such a bath, so a barrier above water's doesn't mean that this etchant slows the step."], "members": [{"member": "Si(OH)₃–NH₂", "note": "Associative. Its record lists a doubt.", "ωB97M-V": 13.5, "PBE0-D3(BJ)": 21.3, "r²SCAN-D4": 15.7, "LC-ωPBE-D3(BJ)": 16.9, "CCSD(T)": 21.1, "ωB97M-V in C-PCM": 13.6}, {"member": "Si(OH)₃–NHSiH₃", "note": "Associative. Its record lists a doubt.", "ωB97M-V": 49.4, "PBE0-D3(BJ)": 51.9, "r²SCAN-D4": 43.7, "LC-ωPBE-D3(BJ)": 52.6, "ωB97M-V in C-PCM": 49.5}, {"member": "Si(OH)₃–N(SiH₃)₂", "note": "Associative.", "ωB97M-V": 80.5, "PBE0-D3(BJ)": 84.8, "r²SCAN-D4": 77.3, "LC-ωPBE-D3(BJ)": 84.6, "ωB97M-V in C-PCM": 80.2}], "agreement": {"margin": 4.0, "all methods": {"on_each_member's_sign": {"agree": 3, "disagree": 0}, "on_each_pair's_order": {"agree": 3, "disagree": 0}}, "PBE0-D3(BJ) against ωB97M-V": {"on_each_member's_sign": {"agree": 3, "disagree": 0}, "on_each_pair's_order": {"agree": 3, "disagree": 0}, "mean_difference": 4.87, "mean_absolute_difference_as_percent_of_the_mean_size": 10.2, "mean_absolute_difference_in_changes_between_members_as_percent_of_their_mean_size": 7.9}, "r²SCAN-D4 against ωB97M-V": {"on_each_member's_sign": {"agree": 3, "disagree": 0}, "on_each_pair's_order": {"agree": 3, "disagree": 0}, "mean_difference": -2.23, "mean_absolute_difference_as_percent_of_the_mean_size": 7.7, "mean_absolute_difference_in_changes_between_members_as_percent_of_their_mean_size": 11.8}, "LC-ωPBE-D3(BJ) against ωB97M-V": {"on_each_member's_sign": {"agree": 3, "disagree": 0}, "on_each_pair's_order": {"agree": 3, "disagree": 0}, "mean_difference": 3.57, "mean_absolute_difference_as_percent_of_the_mean_size": 7.5, "mean_absolute_difference_in_changes_between_members_as_percent_of_their_mean_size": 1.3}, "ωB97M-V in C-PCM against ωB97M-V": {"on_each_member's_sign": {"agree": 3, "disagree": 0}, "on_each_pair's_order": {"agree": 3, "disagree": 0}, "mean_difference": -0.0333, "mean_absolute_difference_as_percent_of_the_mean_size": 0.3, "mean_absolute_difference_in_changes_between_members_as_percent_of_their_mean_size": 0.6}}}, {"quantity": "the path's highest free energy above the separate reactants at 25 °C, in kJ/mol", "methods_and_checks": ["Each cluster is a free molecule, whose name gives the bond that breaks after a dash, or as atoms 1 and 2 of its SMILES, and one step's rate isn't a film's etch rate. The functionals' values are def2-TZVPD single points by PySCF 2.15.1, in SMD water unless another continuum is named, on B3LYP-D4's structures, which a learned potential proposed, and with B3LYP-D4's vibrations. Any CCSD(T) is Psi4 1.11's DLPNO, with MP2's correction to the basis limit and ωB97M-V's solvation. The separate reactants are the cluster alone, and the etchant with its waters, each at 1 mol/L but for water, which is pure. Every method's barrier is along the path whose top is the lowest found by ωB97M-V, though it may start from a minimum beside that path, and every method's highest free energy is on that same path, which needn't be the lowest by the other methods. These calculations missed their check against measurements. ωB97M-V's barriers are 13 kJ/mol (17%) off on average for molecules in water, and order 49 of 53 clearly different pairs rightly, but its differences are about as far off as the measured ones are large. Against films' etch rates it's 27 kJ/mol (30%) off for Si, Ge and their compounds, and 44 (54%) too low for metals' oxides. It orders only 24 of 35 clear pairs of films rightly, and wrongly makes nitride faster than silica in dilute HF, and Ge slower than Si in H₂O₂.", "Water's own path also runs in such a bath, so a barrier above water's doesn't mean that this etchant slows the step."], "members": [{"member": "Si(OH)₃–NH₂", "ωB97M-V": 13.5, "PBE0-D3(BJ)": 14.7, "r²SCAN-D4": 4.8, "LC-ωPBE-D3(BJ)": 16.5, "CCSD(T)": 21.1, "ωB97M-V in C-PCM": 13.6}, {"member": "Si(OH)₃–NHSiH₃", "ωB97M-V": 49.4, "PBE0-D3(BJ)": 51.9, "r²SCAN-D4": 43.7, "LC-ωPBE-D3(BJ)": 52.6, "ωB97M-V in C-PCM": 49.5}, {"member": "Si(OH)₃–N(SiH₃)₂", "ωB97M-V": 80.5, "PBE0-D3(BJ)": 84.8, "r²SCAN-D4": 77.3, "LC-ωPBE-D3(BJ)": 84.6, "ωB97M-V in C-PCM": 80.2}], "agreement": {"margin": 4.0, "all methods": {"on_each_member's_sign": {"agree": 3, "disagree": 0}, "on_each_pair's_order": {"agree": 3, "disagree": 0}}, "PBE0-D3(BJ) against ωB97M-V": {"on_each_member's_sign": {"agree": 3, "disagree": 0}, "on_each_pair's_order": {"agree": 3, "disagree": 0}, "mean_difference": 2.67, "mean_absolute_difference_as_percent_of_the_mean_size": 5.6, "mean_absolute_difference_in_changes_between_members_as_percent_of_their_mean_size": 4.6}, "r²SCAN-D4 against ωB97M-V": {"on_each_member's_sign": {"agree": 3, "disagree": 0}, "on_each_pair's_order": {"agree": 3, "disagree": 0}, "mean_difference": -5.87, "mean_absolute_difference_as_percent_of_the_mean_size": 12.3, "mean_absolute_difference_in_changes_between_members_as_percent_of_their_mean_size": 8.2}, "LC-ωPBE-D3(BJ) against ωB97M-V": {"on_each_member's_sign": {"agree": 3, "disagree": 0}, "on_each_pair's_order": {"agree": 3, "disagree": 0}, "mean_difference": 3.43, "mean_absolute_difference_as_percent_of_the_mean_size": 7.2, "mean_absolute_difference_in_changes_between_members_as_percent_of_their_mean_size": 1.6}, "ωB97M-V in C-PCM against ωB97M-V": {"on_each_member's_sign": {"agree": 3, "disagree": 0}, "on_each_pair's_order": {"agree": 3, "disagree": 0}, "mean_difference": -0.0333, "mean_absolute_difference_as_percent_of_the_mean_size": 0.3, "mean_absolute_difference_in_changes_between_members_as_percent_of_their_mean_size": 0.6}}}]}